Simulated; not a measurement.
{"formula": "RaBPO5", "space_group": "P3_221", "property": "orbital make-up of the electronic states", "method": {"name": "r²SCAN, with Löwdin's projections of the states", "program": "our DFT code", "known_error": "In our tests on 61 crystals, our DFT code and VASP agreed within 0.05 eV on a centre and 1 point on a share nine times in ten, but another choice of orbitals often changes a share by 10 to 60% of itself, and typically moves a centre by 0.1 eV, or by 0.3 for an early metal's d and 0.7 for a metal's p."}, "notes": ["Our DFT code projects the states on free atoms' orbitals, made orthogonal by Löwdin's method, and our own script averages over energy, so counts and shares are approximate.", "A shell's centre is the mean energy of the middle 80% of its filled states, over all its element's atoms, and its marks are the means around their 10% and 90% points. Its count includes its share of the bonds, so a formally empty shell has one too.", "What a shell has below the lowest energy that is counted, as in the 2s bands of N, O and F, is left out, so its count can be short.", "Energies are from the valence-band top, and states are counted down to −12 eV. A shell may have gaps between its marks, so its centre is a mean and needn't be a level. Weight in a distant band can pull a mark far out, and the centre too.", "The shares of the highest filled and the lowest empty state are means over any states that are degenerate with them. Those within 0.3 eV can differ, since a flatter band nearby can outweigh that state.", "The empty d shell of Ra is projected on for the shares, and not for the counts.", "The d shell of Ra is wide enough to take in part of the neighbours' states, so its weight in the filled states can be too high.", "The values leave out spin–orbit coupling.", "The remaining notes are on the crystal's structure and ground state.", "Nearly all the compounds of Ra from which the hull is built are copies of like elements' compounds, so a missing competing phase is likelier than usual.", "The gap in r²SCAN is typically 20 to 30% too narrow, by our tests."], "caution": "Some of these results are doubtful; see the notes after them.", "values": {"filled_shells": {"B 2p": {"electrons_per_atom": 1.1, "centre_eV": -6.33, "lower_mark_eV": -8.9, "upper_mark_eV": -2.9}, "P 3p": {"electrons_per_atom": 1.1, "centre_eV": -5.21, "lower_mark_eV": -8.8, "upper_mark_eV": -2.1}, "O 2p": {"electrons_per_atom": 5.1, "centre_eV": -3.02, "lower_mark_eV": -7.6, "upper_mark_eV": -0.6}}, "shares_within_0.3_eV_of_the_valence_band_top_percent": {"O 2p": 97, "Ra 6d": 1, "the rest": 2}, "shares_within_0.3_eV_of_the_conduction_band_bottom_percent": {"O 2p": 2, "Ra 6d": 2, "the rest": 95}, "shares_of_the_highest_filled_state_percent": {"O 2p": 98, "the rest": 1}, "shares_of_the_lowest_empty_state_percent": {"Ra 6d": 1, "O 2p": 1, "the rest": 98}}, "structure": {"cell": {"a": 7.271, "c": 7.092}, "sites": [["Ra", "3a", 0.3961, 0, "2/3"], ["B", "3a", 0.91, 0, "2/3"], ["P", "3b", 0.3813, 0, "1/6"], ["O", "3b", 0.9609, 0, "1/6"], ["O", "6c", 0.1336, 0.3137, 0.9643], ["O", "6c", 0.1462, 0.5621, 0.7075]], "relaxed_in": "r²SCAN", "starting_structure": "a guess, made by putting other elements into another crystal's structure, with its cell estimated from like compounds, by learned potentials and a fit to DFT's volumes"}, "ground_state": {"method": "r²SCAN", "program": "our DFT code", "energy_above_hull_meV_per_atom": 0, "magnetic_order": "none"}, "notes_on_the_results": {"notes": ["The rest of the states lies in shells that aren't named, such as most elements' outer s, or in no orbital, as between the atoms. At the conduction-band bottom it is so large that the named shells are a poor description. Most metals' empty p shells aren't projected on, so their neighbours' counts and shares take in part of that weight."]}, "run_times": {"this_property": ["Our DFT code, r²SCAN single point with density of states, 2 runs (24 atoms, 4×4×4 k-mesh, 648-point k-mesh for the density of states): 56 to 82 s each on 16 vCPUs (Intel Xeon).", "Of these, the runs added for the analysis of the shells (methods run: r²SCAN) used 22 vCPU-minutes.", "Of these, the runs added for the analysis of the band edges (methods run: r²SCAN) used 15 vCPU-minutes.", "A calculation may also rest on runs that weren't added for it."]}}